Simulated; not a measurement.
{"title": "Diffusion of Ti through Mo₃Si, as an interstitial", "series": ["Guests in Mo₃Si, between the sites", "Ti in silicides, between the sites"], "method": "Plane-wave PAW DFT in our DFT code, in a neutral periodic cell of the ideal crystal, of fixed size, at 0 K, with no zero-point energy or spin–orbit coupling. The learned potential PET-MAD-S 1.6 proposed starting structures, and gives none of the values. r²SCAN relaxed them with quicker settings: a 2×2×2 k-mesh, a smearing of 0.2 eV, coarser grids, larger cores for a host's late metals, and plane waves that fade out around 390 eV. r²SCAN's energies are single points at those structures, on a 5×5×5 mesh (interpolated from a coarser one) with that cutoff at 450 eV and a search for lower electronic and magnetic states, and are extrapolated from a smearing of 0.1 eV to none. PBEsol, RPBE and optB86b-vdW gave single points on the coarse mesh, with spin only where r²SCAN has moments and with those structures stretched to each one's own lattice, and take r²SCAN's correction for the mesh.", "search": "The potential found 24 forms and tried 107 paths between them. r²SCAN then made 35 relaxations, screened the saddles that could matter by single points, and made 24 climbing-image elastic bands, from bent starts. No saddle's vibrations were calculated. The search lets the guest push out a host atom that stays near, but adds no other defect to the ideal crystal. This is diffusion through the perfect lattice, while in a real film grain boundaries are often much faster.", "definitions": "The migration barrier is the highest saddle of the lowest path found on which the guest can travel without end, over the defect's lowest form. The highest saddle over the guest's own element is the solution energy plus the barrier. The guest comes from hexagonal close-packed Ti. A relaxation volume is by how much the defect would swell a free crystal, and directions are on the conventional cell's three axes.", "known_errors": "Interstitials' barriers in compounds haven't been checked against measurements. In tests, a final mesh 1.6 times as dense moved 9 barriers by 0.01 eV on average (0.4% of their size, and 0.03 eV at most), and 21 vacancies' formation energies by 0.03 eV on average (1.4% of their size, and 0.13 eV at most). Cells of twice the size moved 14 barriers by 0.09 eV on average (3.0% of their size, and 0.39 eV at most), and 12 vacancies' formation energies by 0.07 eV on average (2.3% of their size, and 0.29 eV at most). VASP in our DFT code's place moved 7 barriers by 0.01 eV on average (0.3% of their size, and 0.02 eV at most), and 4 vacancies' formation energies by 0.01 eV on average (0.3% of their size, and 0.02 eV at most). The search can miss a lower path or form. Of 53 routes that a test searched again, twice as hard and with other potentials, 4 ended with a saddle or a resting form over 0.1 eV lower, and 2 with one that much higher, by up to 23% of the barrier. ", "host": {"name": "Mo₃Si", "structure": "Cr₃Si type (A15)", "space_group": "Pm-3n (223)", "r²SCAN lattice constants, Å": [4.884, 4.884, 4.884], "r²SCAN bulk modulus, GPa": 264, "supercell": "128 sites, at least 13.81 Å from their images", "formation energy, eV per atom": {"r²SCAN": -0.33, "PBEsol": -0.37, "RPBE": -0.31, "optB86b-vdW": -0.31}, "r²SCAN mean Bader charges, e": {"Mo": 0.21, "Si": -0.62}, "r²SCAN chemical potentials, in eV from the pure elements'": {"Mo-rich": {"Mo": 0.0, "Si": -1.32}, "Si-rich": {"Mo": -0.44, "Si": 0.0}}}, "values": {"migration barrier, eV": {"r²SCAN": 1.0, "PBEsol": 0.9, "RPBE": 1.16, "optB86b-vdW": 0.98}, "solution energy, eV": {"r²SCAN": 6.65, "PBEsol": 6.57, "RPBE": 6.06, "optB86b-vdW": 6.19}, "highest saddle over the guest's own element, eV": {"r²SCAN": 7.64, "PBEsol": 7.47, "RPBE": 7.22, "optB86b-vdW": 7.17}, "directions": "That barrier is for travel in all three dimensions.", "with the guest never resting on a host atom's site": {"lowest such form over the lowest of all, eV": {"r²SCAN": 0.11, "PBEsol": 0.07, "RPBE": 0.19, "optB86b-vdW": 0.11}, "migration barrier from that form, eV": {"r²SCAN": 0.89, "PBEsol": 0.83, "RPBE": 0.97, "optB86b-vdW": 0.88}}, "agreement": "r²SCAN, PBEsol, RPBE and optB86b-vdW put the migration barrier from 0.90 to 1.16 eV, a spread of 26% of r²SCAN's value."}, "rates": {"about": "Each is log₁₀ of a rate in s⁻¹, as ν exp(−E/kT) with that functional's energy. ν is 3.6 THz, the frequency in a sine-shaped well of the limiting hop's r²SCAN height, length and mass. That leaves out the entropy and the number of equivalent hops, which can add two or more decades, and an error of 0.1 eV is 0.75 decades at 400 °C.", "one interstitial's passages over the highest saddle": {"100 °C": {"r²SCAN": -0.9, "PBEsol": 0.4, "RPBE": -3.1, "optB86b-vdW": -0.7}, "400 °C": {"r²SCAN": 5.1, "PBEsol": 5.8, "RPBE": 3.9, "optB86b-vdW": 5.2}, "800 °C": {"r²SCAN": 7.9, "PBEsol": 8.3, "RPBE": 7.1, "optB86b-vdW": 7.9}}}, "the lowest form, in r²SCAN": {"form": "The guest is on a site of Mo, 0.07 Å from its centre. Empty or shared site: Mo (2.9 Å from the guest). An atom of Mo (2.8 Å from the guest) stands on a site of Si. An atom of Si (2.8 Å from the guest) lies off the sites, 2.29 Å from an atom of Mo. An atom of Mo (3.6 Å from the guest) lies off the sites, 2.29 Å from an atom of Si.", "guest's nearest atoms' distances, Å": {"Mo": [2.46, 2.5, 2.76, 2.96, 3.0, 3.02, 3.03, 3.05, 3.06, 3.07], "Si": [2.69, 2.72, 2.77, 2.84]}, "guest's Bader charge, e": 1.25, "guest's Bader volume, Å³": 9.6, "guest's moment, μB": 0.0, "relaxation volume, Å³": 26.3, "atoms around the guest (x y z from it, Å)": "Mo -0.09 -0.01 2.46; Mo -0.18 0.11 -2.50; Si 2.26 0.14 1.44; Si -0.05 2.44 -1.20; Mo -0.16 -2.48 -1.19; Si -2.49 0.01 1.22; Si 1.76 -1.19 -1.88; Mo 2.42 1.17 -1.24; Mo 1.16 2.47 1.24; Mo -1.29 2.44 1.23; Mo -1.30 -2.42 1.28; Mo -2.51 1.25 -1.21; Mo 1.14 -2.48 1.37; Mo -2.56 -1.18 -1.22"}, "the highest saddle, in r²SCAN": {"on a hop in which": "the guest moves 2.17 Å", "guest's nearest atoms' distances, Å": {"Mo": [2.17, 2.23, 2.38, 2.64, 2.76], "Si": [2.27]}, "guest's Bader charge, e": 0.79, "guest's Bader volume, Å³": 9.2, "guest's moment, μB": 0.0, "relaxation volume, Å³": 23.4, "atoms around the guest (x y z from it, Å)": "Mo -0.28 2.15 0.18; Mo 1.07 -1.23 -1.52; Si -0.29 -1.24 1.87; Mo -1.53 -1.15 -1.41; Mo 2.22 0.30 1.40; Mo -0.23 1.48 -2.32; Si 2.17 1.48 -1.11; Mo -2.61 0.27 1.34; Mo -0.24 1.46 2.57; Si -2.63 1.46 -1.11; Mo 2.14 -2.15 1.30; Mo -0.24 -3.41 0.09"}, "path": {"about": "Energies here are r²SCAN's with the quicker settings, over form A, which is the lowest with the final ones. These hops can be repeated without end, and each round advances the guest by 2.44 Å along [0 1 0] on average.", "forms": {"A": {"energy, eV": 0.0, "form": "The guest is on a site of Mo, 0.07 Å from its centre. Empty or shared site: Mo (2.9 Å from the guest). An atom of Mo (2.8 Å from the guest) stands on a site of Si. An atom of Si (2.8 Å from the guest) lies off the sites, 2.29 Å from an atom of Mo. An atom of Mo (3.6 Å from the guest) lies off the sites, 2.29 Å from an atom of Si."}, "B": {"energy, eV": 0.3, "form": "The guest is on a site of Mo, 0.55 Å from its centre. An atom of Mo (2.3 Å from the guest) lies off the sites, 2.28 Å from an atom of Si."}, "C": {"energy, eV": 0.42, "form": "The guest lies off the sites, 1.73 Å from the nearest."}}, "hops": [{"from": "B", "to": "C", "in which": "an atom of Mo moves 1.22 Å and the guest moves 1.2 Å", "top, eV": 0.65}, {"from": "C", "to": "C", "in which": "the guest moves 2.17 Å", "top, eV": 1.01}, {"from": "C", "to": "B", "in which": "an atom of Mo moves 1.25 Å and the guest moves 1.23 Å", "top, eV": 0.65}]}, "run_times": ["r²SCAN relaxation of the perfect supercell, in our DFT code (128 atoms): 153 s on 16 vCPUs (Intel Xeon).", "r²SCAN single points at the full cutoff, on the fine mesh with a search for lower electronic states, and on the coarse mesh, in our DFT code, 6 runs (128 to 129 atoms): 43 to 51 s each on one H100.", "single points in PBEsol, RPBE, optB86b-vdW, in our DFT code, 2 runs (128 to 129 atoms): 12 to 36 s each on one H100.", "relaxations of a reference crystal or molecule in each functional, in our DFT code, 8 runs (1 to 8 atoms): 5 to 21 s each on 8 vCPUs (AMD EPYC).", "a search for forms and paths with the learned potential PET-MAD-S 1.6, which only proposes structures, 2 runs (129 atoms): 1,599 to 2,571 s each on 8 vCPUs (AMD EPYC, Intel Xeon).", "a stretch of the search for the lowest path, which is many r²SCAN relaxations and elastic bands, in our DFT code (129 atoms): 1,267 s on one H100."]}